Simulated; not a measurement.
{"formula": "BaScF5", "space_group": "C2/c", "property": "infrared spectrum", "method": {"name": "r²SCAN, from the harmonic vibrations at Γ and the Born charges", "program": "dft", "known_error": "In our tests of r²SCAN on 200 measured infrared and Raman lines of 41 crystals, half of the frequencies were within 1.6% and nine in ten within 7%, soft ones worst, but no intensity was compared with a measurement."}, "notes": ["By symmetry, the optical modes are 9Ag + 12Bg, seen in Raman spectra alone; and 8Au + 10Bu, seen in infrared spectra alone.", "Only a few kinds of bond are examined in naming a mode's motion, so it may also stretch others.", "The lines are at their harmonic, transverse frequencies, and a negative one is imaginary. Stability away from Γ wasn't calculated. Intensities are areas, averaged over directions and for a mole of the formula as it's written. A relative one has the largest as 100, and is null where symmetry forbids the line. Brackets give the direction of the field that is absorbed. Only the main shares of the kinetic energy are given.", "The remaining notes are on the crystal's structure and ground state.", "The gap of a halide in r²SCAN is typically 25 to 35% too narrow, by our tests."], "caution": "Some of these results are doubtful; see the notes after them.", "structure": {"cell": {"a": 4.478, "b": 15.321, "c": 5.557, "beta": 91.59}, "sites": [["Ba", "4e", 0, 0.1666, 0.25], ["Sc", "4e", 0, 0.4272, 0.25], ["F", "4e", 0, 0.8793, 0.25], ["F", "8f", 0.0099, 0.3236, 0.0133], ["F", "8f", 0.2283, 0.4751, 0.5822]], "relaxed_in": "r²SCAN", "starting_structure": "a guess, made by putting other elements into another crystal's structure, and relaxing or resizing it with learned potentials"}, "values": {"infrared_active_lines": 18, "strongest_line_cm-1": null, "as_calculated_for_the_unstable_structure": {"strongest_line_cm-1": null, "its_intensity_km_per_mol": null, "total_intensity_km_per_mol": 2370, "highest_polar_longitudinal_frequency_cm-1": 591, "lines": [{"frequency_cm-1": -134, "symmetry": "Bg", "relative_intensity": null, "raman_active": true, "kinetic_energy": "F 61%, Sc 37%", "motion": "stretches Sc–F"}, {"frequency_cm-1": -107, "symmetry": "Bu (⊥ b)", "relative_intensity": 100, "raman_active": false, "kinetic_energy": "F 62%, Sc 37%", "motion": "stretches Sc–F"}, {"frequency_cm-1": 83, "symmetry": "Bg", "relative_intensity": null, "raman_active": true, "kinetic_energy": "Ba 69%, Sc 18%"}, {"frequency_cm-1": 89, "symmetry": "Bu (⊥ b)", "relative_intensity": 27, "raman_active": false, "kinetic_energy": "F 67%, Ba 29%"}, {"frequency_cm-1": 103, "symmetry": "Ag", "relative_intensity": null, "raman_active": true, "kinetic_energy": "Ba 93%"}, {"frequency_cm-1": 103, "symmetry": "Bg", "relative_intensity": null, "raman_active": true, "kinetic_energy": "Ba 86%"}, {"frequency_cm-1": 136, "symmetry": "Au (∥ b)", "relative_intensity": 47, "raman_active": false, "kinetic_energy": "F 48%, Ba 45%"}, {"frequency_cm-1": 145, "symmetry": "Bu (⊥ b)", "relative_intensity": 41, "raman_active": false, "kinetic_energy": "Ba 45%, F 44%"}, {"frequency_cm-1": 161, "symmetry": "Bg", "relative_intensity": null, "raman_active": true, "kinetic_energy": "F 84%"}, {"frequency_cm-1": 167, "symmetry": "Ag", "relative_intensity": null, "raman_active": true, "kinetic_energy": "F 98%"}, {"frequency_cm-1": 168, "symmetry": "Bg", "relative_intensity": null, "raman_active": true, "kinetic_energy": "F 58%, Ba 21%, Sc 21%"}, {"frequency_cm-1": 179, "symmetry": "Bu (⊥ b)", "relative_intensity": 35, "raman_active": false, "kinetic_energy": "F 76%, Ba 20%"}, {"frequency_cm-1": 192, "symmetry": "Bg", "relative_intensity": null, "raman_active": true, "kinetic_energy": "F 76%, Sc 17%"}, {"frequency_cm-1": 210, "symmetry": "Bu (⊥ b)", "relative_intensity": 49, "raman_active": false, "kinetic_energy": "F 84%", "motion": "stretches Sc–F"}, {"frequency_cm-1": 223, "symmetry": "Ag", "relative_intensity": null, "raman_active": true, "kinetic_energy": "F 78%, Sc 22%"}, {"frequency_cm-1": 232, "symmetry": "Au (∥ b)", "relative_intensity": 3, "raman_active": false, "kinetic_energy": "F 94%"}, {"frequency_cm-1": 241, "symmetry": "Bu (⊥ b)", "relative_intensity": 26, "raman_active": false, "kinetic_energy": "F 80%, Sc 18%"}, {"frequency_cm-1": 242, "symmetry": "Bg", "relative_intensity": null, "raman_active": true, "kinetic_energy": "F 88%"}, {"frequency_cm-1": 244, "symmetry": "Au (∥ b)", "relative_intensity": 7, "raman_active": false, "kinetic_energy": "F 87%"}, {"frequency_cm-1": 254, "symmetry": "Ag", "relative_intensity": null, "raman_active": true, "kinetic_energy": "F 92%"}, {"frequency_cm-1": 256, "symmetry": "Bg", "relative_intensity": null, "raman_active": true, "kinetic_energy": "F 88%", "motion": "stretches Sc–F"}, {"frequency_cm-1": 259, "symmetry": "Au (∥ b)", "relative_intensity": 3, "raman_active": false, "kinetic_energy": "F 99%"}, {"frequency_cm-1": 268, "symmetry": "Ag", "relative_intensity": null, "raman_active": true, "kinetic_energy": "F 95%"}, {"frequency_cm-1": 283, "symmetry": "Bu (⊥ b)", "relative_intensity": 32, "raman_active": false, "kinetic_energy": "F 77%, Sc 21%"}, {"frequency_cm-1": 306, "symmetry": "Au (∥ b)", "relative_intensity": 1, "raman_active": false, "kinetic_energy": "F 98%"}, {"frequency_cm-1": 311, "symmetry": "Bu (⊥ b)", "relative_intensity": 27, "raman_active": false, "kinetic_energy": "F 87%"}, {"frequency_cm-1": 319, "symmetry": "Ag", "relative_intensity": null, "raman_active": true, "kinetic_energy": "F 90%"}, {"frequency_cm-1": 323, "symmetry": "Bg", "relative_intensity": null, "raman_active": true, "kinetic_energy": "F 93%"}, {"frequency_cm-1": 328, "symmetry": "Au (∥ b)", "relative_intensity": 66, "raman_active": false, "kinetic_energy": "F 78%, Sc 22%"}, {"frequency_cm-1": 341, "symmetry": "Bu (⊥ b)", "relative_intensity": 96, "raman_active": false, "kinetic_energy": "F 73%, Sc 27%", "motion": "stretches Sc–F"}, {"frequency_cm-1": 348, "symmetry": "Ag", "relative_intensity": null, "raman_active": true, "kinetic_energy": "F 93%"}, {"frequency_cm-1": 354, "symmetry": "Bg", "relative_intensity": null, "raman_active": true, "kinetic_energy": "F 99%", "motion": "stretches Sc–F"}, {"frequency_cm-1": 395, "symmetry": "Bg", "relative_intensity": null, "raman_active": true, "kinetic_energy": "Sc 55%, F 44%", "motion": "stretches Sc–F"}, {"frequency_cm-1": 399, "symmetry": "Bu (⊥ b)", "relative_intensity": 65, "raman_active": false, "kinetic_energy": "F 83%, Sc 17%", "motion": "stretches Sc–F"}, {"frequency_cm-1": 419, "symmetry": "Au (∥ b)", "relative_intensity": 76, "raman_active": false, "kinetic_energy": "F 79%, Sc 20%", "motion": "stretches Sc–F"}, {"frequency_cm-1": 473, "symmetry": "Bg", "relative_intensity": null, "raman_active": true, "kinetic_energy": "F 89%", "motion": "stretches Sc–F"}, {"frequency_cm-1": 482, "symmetry": "Ag", "relative_intensity": null, "raman_active": true, "kinetic_energy": "F 55%, Sc 44%", "motion": "stretches Sc–F"}, {"frequency_cm-1": 491, "symmetry": "Ag", "relative_intensity": null, "raman_active": true, "kinetic_energy": "F 94%", "motion": "stretches Sc–F"}, {"frequency_cm-1": 502, "symmetry": "Au (∥ b)", "relative_intensity": 68, "raman_active": false, "kinetic_energy": "F 83%, Sc 17%", "motion": "stretches Sc–F"}]}}, "ground_state": {"method": "r²SCAN", "program": "dft", "energy_above_hull_meV_per_atom": 32, "magnetic_order": "none"}, "notes_on_the_results": {"notes": ["The mode at 107i cm⁻¹ would give the strongest line if its frequency were real. The second strongest line, at 341 cm⁻¹, is 96% as strong as the strongest, so a small error could make them change places. No line or strength counts as a value, since the structure is unstable.", "The Born charges, as means over directions and each element's atoms, are 2.74 for Ba, 3.65 for Sc and −1.28 for F. A line's dipole needn't follow from the mean Born charges, since their principal values run from −1.74 to −0.73 for F.", "An imaginary frequency means that in r²SCAN the crystal would distort along that vibration. Moving the atoms along the vibration at 134i cm⁻¹ would lower the space group to P-1."]}, "run_times": {"this_property": ["r²SCAN DFPT Γ-point phonons, permittivity and Born charges with their ground state (14 atoms, 48 k-points, further k-points of its own for the field's response): 26 s on 16 vCPUs (AMD EPYC)."]}}